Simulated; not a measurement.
{"property": "local vibrational modes of a defect", "host": "β-Si₃N₄", "formula": "Si3N4", "defect": "C on a site of N paired with C on a site of Si", "symbol": "C_N–C_Si", "charge": "-3", "space_group_of_the_host": "P6_3/m", "series": ["Local modes of C on a site of N paired with another defect, in β-Si₃N₄", "Local modes of C_N–C_Si in β-Si₃N₄, by charge", "Local modes of C_N–C_Si(-3) across hosts"], "method": "Every value is calculated by DFT, and not measured, in the plane-wave PAW program VASP 6.6.1, and is in the meta-GGA r²SCAN unless it's under another method's name. The cell has 84 sites, on the lattice of r²SCAN in our DFT code, with one mean-value k-point, a cutoff of 500 eV and the PAW files C_GW_new, N_GW_new and Si. Its charge has a uniform background, and its forces no correction for that. Each run began with a rough one in PBEsol, from neutral atoms, whose mismatch in charge can set off a BRMIX warning there. The form and spin that it starts from were the lowest at this charge in HSE06, in a search of many sites, shapes and spins in our DFT code, on an earlier build, in which this charge is stable for some Fermi levels. That leaves out states whose carrier spreads into the host's bands. Such a search misses a lower form in about 4% of cases. r²SCAN relaxed that start, and moved each light atom (C#2 and C#1) by ±0.02 Å along three axes. The other force constants began as the perfect supercell's in r²SCAN, with guessed springs for new bonds. Those that a local mode needs were then calculated, by further moves along it, until at least 95% of it lay along calculated moves. That analysis is by our own code. To compare methods, the screened hybrid HSE06 and the GGAs PBEsol and RPBE were each set to relax the defect in that cell, and to move it there along the highest of those modes, up to three (only the highest of a degenerate set), allowing for a small change in their shape. All keep that one lattice. Each method's own would change its values. There is no dispersion term, spin–orbit coupling, temperature or zero-point expansion of the lattice.", "lab_check": "For modes of heavier atoms, r²SCAN passed a check against 45 measured lines in semiconductors, with none in an oxide. It found no mode for one. Its harmonic values of the rest were 2.0% off on average and 9% at worst, and its changes between defects in one host were 8% off, with the right sign in 269 of the 270 that were over 3%. HSE06 was about 2% off, and PBEsol and RPBE 3 to 4% too low. Over both H and heavier atoms, 45 isotope shifts were 4.6% off. Most of the measured lines were read in abstracts, reviews and tables, and no mode in a gap of the host's bands was among them.", "known_error": "In 95 defects in oxides, nitrides and other crystals with wide gaps, a cell of about twice this size changed local modes by 0.5% on average and 2.6% at most, but for one that relaxed otherwise. A 2×2×2 k-mesh changed those of about 120 defects by 0.2% on average and 3% at most. Harder PAW files at 950 eV changed 115 defects' modes by 0.5% on average and 7% at most. Moving every atom changed three defects' by at most 0.2%. A mode near a band's edge can count as local in one cell and not in another, and one can be missed if it's weakly localised, above all in a gap, or if it lies mostly on a displaced neighbour. Under 1,000 cm⁻¹ HSE06's values, which come from its forces, are now and then rough. ", "definitions": "A local mode here lies outside the perfect crystal's phonon bands (over 1% above their top, or in a gap and 2.5% clear of them), and has at least 30% of its kinetic energy on the light atoms and their neighbours. The defect's other atoms may have modes of their own, which are given apart, and only where they were calculated and lie over 2% above the bands. The point group is that of the atoms within about 3 Å of the defect, to 0.05 Å. Modes that it makes degenerate are given as one, at their mean, since the cell's shape and its k-points can split them, and can lower the point group too. Wavenumbers are harmonic unless they're called anharmonic, and are for each element's commonest isotope. Whether a mode shows in infrared absorption or Raman scattering isn't calculated. A light atom's force constants and own wavenumbers are with every other atom held, along its three principal axes, and aren't lines of a spectrum. Its quartiles are those of the wavenumbers among which its kinetic energy along that axis is shared once all atoms move. Inside the host's bands these are rough, since they rest mostly on the perfect crystal's force constants, and are no sharp lines. A small v is a vacancy.", "notes": ["The partly guessed force constants suggest a further mode above the host's bands, on the defect's other atoms. It wasn't calculated, and may be false."], "structure_in_r²SCAN": {"shape": "One C lies on a 3-fold site of N, with 1 C at 1.37 Å and 2 Si at 1.82 Å. One C lies between the sites, with 1 C at 1.37 Å, 1 N at 1.46 Å and 1 Si at 1.98 Å. A 4-fold site of Si is empty, 1.61 Å from the C and 1.04 Å from the C. Those two atoms are 1.37 Å apart. Of the host's other atoms, these have drawn together: Si–N from 3.11 to 1.98 Å.", "point_group": "C1", "atoms_Å": {"C#1": "0.000 0.000 0.000", "C#2": "-0.386 -1.180 0.586", "N#3": "-1.315 -2.129 -0.019", "Si#4": "0.125 1.113 1.428", "Si#5": "0.054 0.989 -1.531", "Si#6": "0.165 -1.620 2.431", "N#7": "1.148 -2.776 1.635", "Si#8": "0.312 -1.619 5.659", "N#9": "1.072 -2.058 4.220"}, "largest_force_left_eV/Å": 0.009}, "electrons_in_r²SCAN": {"net_spin_μB": 0, "least_gap_within_one_spin_at_the_k_point_eV": 3.35, "energies_of_other_net_spins_above_it_unrelaxed_eV": {"2 μB": 2.87}}, "top_of_the_host's_phonon_bands_in_r²SCAN": "1121 cm⁻¹, from the force constants of a perfect cell of 168 sites. Those lack the long-range field of the longest longitudinal optical waves, which may lie higher, or in a gap. Without that field a gap among the optical bands can also close, and a mode in it then isn't listed.", "local_modes": [{"r²SCAN_wavenumber_cm⁻¹": 1458, "degeneracy": 1, "lies": "30% above the host's phonon bands", "motion": "It mainly stretches C#2–C#1.", "shares_of_its_kinetic_energy": {"C#1": 0.54, "C#2": 0.44}, "moves_for_a_longest_of_1": {"C#1": "0.24 0.82 -0.52", "C#2": "-0.25 -0.76 0.43"}, "changes_of_bonds_with_those_moves": {"C#1–C#2": 1.9, "C#2–N#3": -0.49, "C#2–Si#6": -0.52, "C#1–Si#5": -0.93}, "direction_of_C#1's_move": "59° from the c axis", "isotopes_in_r²SCAN": [{"change": "¹³C in place of ¹²C at C#2 and C#1", "wavenumber_cm⁻¹": 1402, "shift_cm⁻¹": -56.2}], "by_method_cm⁻¹": {"r²SCAN": 1458, "HSE06": 1492, "PBEsol": 1450, "RPBE": 1452, "r²SCAN on a shifted 2×2×2 k-mesh": 1461}, "methods'_range_as_%_of_their_mean": 2.9}, {"r²SCAN_wavenumber_cm⁻¹": 765, "degeneracy": 1, "lies": "in the gap between the host's phonon bands, from 735 to 854 cm⁻¹, but so near them that the longest longitudinal optical waves, which the cell lacks, may reach it", "shares_of_its_kinetic_energy": {"C#2": 0.25, "N#9": 0.12, "C#1": 0.11, "Si#5": 0.11, "N#3": 0.09, "Si#8": 0.07}, "moves_for_a_longest_of_1": {"C#1": "-0.13 -0.33 0.57", "C#2": "0.09 -0.40 0.91", "N#3": "0.52 0.08 -0.16", "Si#4": "0.02 0.05 -0.14", "Si#5": "0.05 0.27 -0.33", "Si#6": "0.07 0.06 -0.08", "N#7": "-0.05 -0.02 -0.10", "Si#8": "0.09 -0.07 -0.32", "N#9": "0.35 -0.12 0.52"}, "changes_of_bonds_with_those_moves": {"C#1–C#2": 0.15, "C#2–N#3": -0.14, "C#2–Si#6": -1.03, "C#1–Si#4": -0.32, "C#1–Si#5": 1.09}, "direction_of_C#2's_move": "24° from the c axis", "isotopes_in_r²SCAN": [{"change": "¹³C in place of ¹²C at C#2 and C#1", "wavenumber_cm⁻¹": 753, "shift_cm⁻¹": -11.4}], "by_method_cm⁻¹": {"r²SCAN": 765, "HSE06": 767, "PBEsol": 756, "RPBE": 761, "r²SCAN on a shifted 2×2×2 k-mesh": 764}, "methods'_range_as_%_of_their_mean": 1.5}], "light_atoms_in_r²SCAN": [{"atom": "C#2", "neighbours_Å": {"C#1": 1.373, "N#3": 1.46, "Si#6": 1.975}, "principal_axes": [{"axis": "-0.29 -0.85 0.44", "force_constant_eV/Å²": 52.7, "own_wavenumber_cm⁻¹": 1093, "quartiles_cm⁻¹": [690, 790, 1460]}, {"axis": "0.53 0.25 0.81", "force_constant_eV/Å²": 31.7, "own_wavenumber_cm⁻¹": 848, "quartiles_cm⁻¹": [720, 900, 990]}, {"axis": "0.80 -0.47 -0.37", "force_constant_eV/Å²": 16.2, "own_wavenumber_cm⁻¹": 607, "quartiles_cm⁻¹": [570, 620, 640]}]}, {"atom": "C#1", "neighbours_Å": {"C#2": 1.373, "Si#4": 1.815, "Si#5": 1.824}, "principal_axes": [{"axis": "-0.23 -0.83 0.52", "force_constant_eV/Å²": 59.4, "own_wavenumber_cm⁻¹": 1160, "quartiles_cm⁻¹": [720, 1460, 1460]}, {"axis": "0.13 0.50 0.86", "force_constant_eV/Å²": 30.6, "own_wavenumber_cm⁻¹": 833, "quartiles_cm⁻¹": [720, 900, 950]}, {"axis": "0.97 -0.26 0.01", "force_constant_eV/Å²": 10.1, "own_wavenumber_cm⁻¹": 478, "quartiles_cm⁻¹": [370, 450, 530]}]}], "bonds_by_method_Å": {"C#1–C#2": {"r²SCAN": 1.373, "HSE06": 1.369, "PBEsol": 1.377, "RPBE": 1.377, "r²SCAN on a shifted 2×2×2 k-mesh": 1.373}}, "host_crystal": {"primitive_cell_Å": ["0.0000 0.0000 -2.9061", "3.8027 -6.5865 0.0000", "-7.6055 0.0000 0.0000"], "supercell_matrices": {"84 sites": [[2, 1, 0], [2, -1, -1], [-2, 0, -1]]}}, "run_times": ["r²SCAN relaxation, force constants and local modes, in VASP, in the small cell (84 atoms): 3,970 s on 16 vCPUs (AMD EPYC).", "HSE06 relaxation and displacements, in VASP, in the small cell (84 atoms): 1,076 s on 16 vCPUs (Intel Xeon).", "PBEsol relaxation and displacements, in VASP, in the small cell (84 atoms): 195 s on 16 vCPUs (AMD EPYC).", "RPBE relaxation and displacements, in VASP, in the small cell (84 atoms): 317 s on 16 vCPUs (AMD EPYC).", "r²SCAN relaxation and displacements, in VASP, in the small cell, on a 2×2×2 k-mesh (84 atoms): 1,007 s on 16 vCPUs (AMD EPYC).", "r²SCAN single point at another spin, in VASP, in the small cell (84 atoms): 158 s on 16 vCPUs (AMD EPYC)."]}